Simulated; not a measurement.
{"formula": "Cm2SnI2", "space_group": "P-3m1", "property": "magnetic ground state among collinear orders", "method": {"name": "r²SCAN+rVV10", "program": "dft", "known_error": "On compounds of Ce, Yb and the actinides in our tests, it told rightly whether a magnet has a net moment or is an antiferromagnet in 29 of 41, and gave moments to 30 of 43 that have no magnetic order."}, "notes": ["The moments are spins alone, and a site's is that within a sphere whose radius is about 0.4 of its atom's shortest bond.", "The values with spin–orbit coupling rest on a further run, with no atom moved and the spins started along c. All the others leave it out.", "Nearly all the compounds of Cm from which the hull is built are copies of like elements' compounds, so a missing competing phase is likelier than usual."], "caution": "Some of these results are doubtful; see the notes after them.", "structure": {"cell": {"a": 4.455, "c": 10.741}, "sites": [["Cm", "2d", "1/3", "2/3", 0.1606], ["Sn", "1a", 0, 0, 0], ["I", "2d", "1/3", "2/3", 0.6582]], "relaxed_in": "r²SCAN+rVV10", "starting_structure": "a guess, made by putting other elements into another crystal's structure, with its cell estimated from like compounds, by learned potentials and a fit to DFT's volumes"}, "values": {"magnetic_order": "antiferromagnetic", "kind_of_order_is_decided_in_this_method": true, "net_moment_μB_per_formula_unit": 0.0, "site_moments_μB": {"Cm": [6.89, -6.89]}, "with_spin_orbit": {"sizes_of_spin_moments_μB": {"Cm": 6.73}}, "without_it_on_the_same_k_points": {"sizes_of_spin_moments_μB": {"Cm": 6.89}}, "list_of_orders": [{"order": "the ground state's order (spins opposed in 1/3 of the Cm–Cm pairs at 4.31 Å and 1/3 at 7.74 Å)", "energy_meV_per_magnetic_atom": -6.5}, {"order": "spins opposed in 1/3 of the Cm–Cm pairs at 4.31 Å and 2/3 at 7.74 Å", "energy_meV_per_magnetic_atom": -6.4}, {"order": "spins opposed in all of the Cm–Cm pairs at 4.31 Å and all at 7.74 Å", "energy_meV_per_magnetic_atom": -6.2}, {"order": "spins opposed in all of the Cm–Cm pairs at 4.31 Å and none at 7.74 Å", "energy_meV_per_magnetic_atom": -6.2}, {"order": "parallel spins", "energy_meV_per_magnetic_atom": 0}]}, "ground_state": {"method": "r²SCAN+rVV10", "program": "dft", "energy_above_hull_meV_per_atom": 5}, "notes_on_the_results": {"notes": ["By their coarse meshes of k-points, the list's energies can be several meV off.", "Spins are opposed in 1/3 of the Cm–Cm pairs at 4.30 Å and in 2/3 at 4.45 Å. The spins form (100) layers 1.3 to 2.6 Å apart, two up and two down.", "This is the lowest state found from eight collinear starts. The list's distances and energies, per Cm, are from rougher runs with fewer k-points, on the structure relaxed from parallel spins. With the two compared states relaxed and with the full k-points, this state lies 6.6 meV per Cm below parallel spins. The list leaves out further states, from +0.5 up.", "In r²SCAN+rVV10, a gap as narrow as this crystal's is often half the real one, or less."]}}